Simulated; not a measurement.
{"formula": "Pd6Au5S", "space_group": "Immm", "property": "plasma frequency and Fermi velocity", "method": {"name": "r²SCAN", "program": "The DFT code and BoltzTraP2 26.3.1", "known_error": "In our tests on 28 metals, its plasma frequencies missed the measured ones by 13% in the median and were mostly too high, most of all in the magnets Fe and FeSn, at 1.7 and 2.6 times the measured."}, "notes": ["BoltzTraP2 interpolated the bands from 1272 irreducible k-points. The sums over the Fermi surface are at 300 K, without spin–orbit coupling. The plasma frequency is Drude's, unscreened. All electrons are taken to have one mean free path λ, which isn't calculated. Correlations that make electrons heavier are left out."], "structure": {"cell": {"a": 4.396, "b": 6.986, "c": 12.543}, "sites": [["Pd", "4g", 0, 0.2985, 0], ["Pd", "8l", 0, 0.2137, 0.3516], ["Au", "2b", 0, 0.5, 0.5], ["Au", "4i", 0, 0, 0.1515], ["Au", "4j", 0.5, 0, 0.2946], ["S", "2c", 0.5, 0.5, 0]], "relaxed_in": "r²SCAN", "starting_structure": "a guess, made by putting other elements into a known structure and scaling its cell"}, "values": {"plasma_frequency_eV": 3.49, "rms_fermi_velocity_1e5_m_per_s": 4.5, "resistivity_times_mean_free_path_1e-16_ohm_m2": 19.0, "lowest_plasma_frequency_eV": 2.94, "highest_plasma_frequency_eV": 4.03, "resistivity_times_mean_free_path_along_best_axis_1e-16_ohm_m2": 14.5, "resistivity_times_mean_free_path_along_worst_axis_1e-16_ohm_m2": 26.3}, "ground_state": {"method": "r²SCAN", "program": "dft", "energy_above_hull_meV_per_atom": 56, "magnetic_order": "none"}, "notes_on_the_results": {"notes": ["The plasma frequency is 4.03 eV along a, 3.40 along b and 2.94 along c, with a root mean square of 3.49. On their own k-mesh, these sums have 0.37 states per eV and atom at the Fermi level.", "The resistivity times λ is 14.5 × 10⁻¹⁶ Ω m² along a, 19.6 along b and 26.3 along c, with a harmonic mean of 19.0."]}, "run_times": {"this_property": ["r²SCAN single point with band energies, 8 runs (12 atoms, 240 k-points): from 11 s (bands at 188 k-points) to 63 s (bands at 636 k-points) on 16 vCPUs, summing to 4.5 min.", "BoltzTraP2, band interpolation and Boltzmann transport, 4 runs (12 atoms, 5 bands): from 4 s (77 irreducible k-points) to 11 s (1,272 irreducible k-points) on 4 vCPUs (AMD EPYC), summing to 27 s.", "Together these used 73 vCPU-minutes."]}}